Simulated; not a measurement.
{"series": "Wet etching by water, helped by NH₄⁺, with 3 further water molecules: Si(OH)–NHSiH₃, with OH or NHSiH₃ on the centre", "what_changes": "the number of NHSiH₃ groups on the centre", "about": "These values are gathered from the members' own records, and the series may have further members that aren't given here. A pair of members is compared in the methods that have both. The methods disagree on it if two put it in opposite orders, each by more than any stated margin, and it's otherwise too close to tell if one is within that margin. Signs are counted likewise. A percentage is null where the mean size is within the margin. Agreement between methods doesn't show that they're right.", "quantities": [{"quantity": "the free-energy barrier at 25 °C, in kJ/mol, as the largest rise from the separate reactants, their complex or an intermediate", "methods_and_checks": ["Each cluster is a free molecule, whose name gives the bond that breaks after a dash, or as atoms 1 and 2 of its SMILES, and one step's rate isn't a film's etch rate. The functionals' values are def2-TZVPD single points by PySCF 2.15.1, in SMD water unless another continuum is named, on B3LYP-D4's structures, which a learned potential proposed, and with B3LYP-D4's vibrations. Any CCSD(T) is Psi4 1.11's DLPNO, with MP2's correction to the basis limit and ωB97M-V's solvation. The separate reactants are the cluster alone, and the etchant with its waters, each at 1 mol/L but for water, which is pure. Every method's barrier is along the path whose top is the lowest found by ωB97M-V, though it may start from a minimum beside that path, and every method's highest free energy is on that same path, which needn't be the lowest by the other methods. These calculations missed their check against measurements. ωB97M-V's barriers are 13 kJ/mol (17%) off on average for molecules in water, and order 49 of 53 clearly different pairs rightly, but its differences are about as far off as the measured ones are large. Against films' etch rates it's 27 kJ/mol (30%) off for Si, Ge and their compounds, and 44 (54%) too low for metals' oxides. It orders only 24 of 35 clear pairs of films rightly, and wrongly makes nitride faster than silica in dilute HF, and Ge slower than Si in H₂O₂.", "Water's own path also runs in such a bath, so a barrier above water's doesn't mean that this etchant slows the step."], "members": [{"member": "Si(OH)₃–NHSiH₃", "note": "Associative.", "ωB97M-V": 79.6, "PBE0-D3(BJ)": 72.0, "r²SCAN-D4": 58.8, "LC-ωPBE-D3(BJ)": 79.5, "ωB97M-V in C-PCM": 81.9}, {"member": "Si(NHSiH₃)₂(OH)–NHSiH₃", "note": "Associative.", "ωB97M-V": 93.4, "PBE0-D3(BJ)": 94.3, "r²SCAN-D4": 88.7, "LC-ωPBE-D3(BJ)": 98.2, "ωB97M-V in C-PCM": 96.9}], "agreement": {"margin": 4.0, "all methods": {"on_each_member's_sign": {"agree": 2, "disagree": 0}, "on_each_pair's_order": {"agree": 1, "disagree": 0}}, "PBE0-D3(BJ) against ωB97M-V": {"on_each_member's_sign": {"agree": 2, "disagree": 0}, "on_each_pair's_order": {"agree": 1, "disagree": 0}, "mean_difference": -3.35, "mean_absolute_difference_as_percent_of_the_mean_size": 4.9, "mean_absolute_difference_in_changes_between_members_as_percent_of_their_mean_size": 61.6}, "r²SCAN-D4 against ωB97M-V": {"on_each_member's_sign": {"agree": 2, "disagree": 0}, "on_each_pair's_order": {"agree": 1, "disagree": 0}, "mean_difference": -12.8, "mean_absolute_difference_as_percent_of_the_mean_size": 14.7, "mean_absolute_difference_in_changes_between_members_as_percent_of_their_mean_size": 116.7}, "LC-ωPBE-D3(BJ) against ωB97M-V": {"on_each_member's_sign": {"agree": 2, "disagree": 0}, "on_each_pair's_order": {"agree": 1, "disagree": 0}, "mean_difference": 2.35, "mean_absolute_difference_as_percent_of_the_mean_size": 2.8, "mean_absolute_difference_in_changes_between_members_as_percent_of_their_mean_size": 35.5}, "ωB97M-V in C-PCM against ωB97M-V": {"on_each_member's_sign": {"agree": 2, "disagree": 0}, "on_each_pair's_order": {"agree": 1, "disagree": 0}, "mean_difference": 2.9, "mean_absolute_difference_as_percent_of_the_mean_size": 3.4, "mean_absolute_difference_in_changes_between_members_as_percent_of_their_mean_size": 8.7}}}, {"quantity": "the path's highest free energy above the separate reactants at 25 °C, in kJ/mol", "methods_and_checks": ["Each cluster is a free molecule, whose name gives the bond that breaks after a dash, or as atoms 1 and 2 of its SMILES, and one step's rate isn't a film's etch rate. The functionals' values are def2-TZVPD single points by PySCF 2.15.1, in SMD water unless another continuum is named, on B3LYP-D4's structures, which a learned potential proposed, and with B3LYP-D4's vibrations. Any CCSD(T) is Psi4 1.11's DLPNO, with MP2's correction to the basis limit and ωB97M-V's solvation. The separate reactants are the cluster alone, and the etchant with its waters, each at 1 mol/L but for water, which is pure. Every method's barrier is along the path whose top is the lowest found by ωB97M-V, though it may start from a minimum beside that path, and every method's highest free energy is on that same path, which needn't be the lowest by the other methods. These calculations missed their check against measurements. ωB97M-V's barriers are 13 kJ/mol (17%) off on average for molecules in water, and order 49 of 53 clearly different pairs rightly, but its differences are about as far off as the measured ones are large. Against films' etch rates it's 27 kJ/mol (30%) off for Si, Ge and their compounds, and 44 (54%) too low for metals' oxides. It orders only 24 of 35 clear pairs of films rightly, and wrongly makes nitride faster than silica in dilute HF, and Ge slower than Si in H₂O₂.", "Water's own path also runs in such a bath, so a barrier above water's doesn't mean that this etchant slows the step."], "members": [{"member": "Si(OH)₃–NHSiH₃", "ωB97M-V": 79.6, "PBE0-D3(BJ)": 72.0, "r²SCAN-D4": 58.8, "LC-ωPBE-D3(BJ)": 79.5, "ωB97M-V in C-PCM": 81.9}, {"member": "Si(NHSiH₃)₂(OH)–NHSiH₃", "ωB97M-V": 93.4, "PBE0-D3(BJ)": 94.3, "r²SCAN-D4": 88.7, "LC-ωPBE-D3(BJ)": 98.2, "ωB97M-V in C-PCM": 96.9}], "agreement": {"margin": 4.0, "all methods": {"on_each_member's_sign": {"agree": 2, "disagree": 0}, "on_each_pair's_order": {"agree": 1, "disagree": 0}}, "PBE0-D3(BJ) against ωB97M-V": {"on_each_member's_sign": {"agree": 2, "disagree": 0}, "on_each_pair's_order": {"agree": 1, "disagree": 0}, "mean_difference": -3.35, "mean_absolute_difference_as_percent_of_the_mean_size": 4.9, "mean_absolute_difference_in_changes_between_members_as_percent_of_their_mean_size": 61.6}, "r²SCAN-D4 against ωB97M-V": {"on_each_member's_sign": {"agree": 2, "disagree": 0}, "on_each_pair's_order": {"agree": 1, "disagree": 0}, "mean_difference": -12.8, "mean_absolute_difference_as_percent_of_the_mean_size": 14.7, "mean_absolute_difference_in_changes_between_members_as_percent_of_their_mean_size": 116.7}, "LC-ωPBE-D3(BJ) against ωB97M-V": {"on_each_member's_sign": {"agree": 2, "disagree": 0}, "on_each_pair's_order": {"agree": 1, "disagree": 0}, "mean_difference": 2.35, "mean_absolute_difference_as_percent_of_the_mean_size": 2.8, "mean_absolute_difference_in_changes_between_members_as_percent_of_their_mean_size": 35.5}, "ωB97M-V in C-PCM against ωB97M-V": {"on_each_member's_sign": {"agree": 2, "disagree": 0}, "on_each_pair's_order": {"agree": 1, "disagree": 0}, "mean_difference": 2.9, "mean_absolute_difference_as_percent_of_the_mean_size": 3.4, "mean_absolute_difference_in_changes_between_members_as_percent_of_their_mean_size": 8.7}}}]}